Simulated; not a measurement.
{"series": "Thermal ALD from MoF5 and Si2Cl6 and then H2", "what_changes": "the film or its face", "about": "These values are gathered from the members' own records, and the series may have further members that aren't given here. A pair of members is compared in the methods that have both. The methods disagree on it if two put it in opposite orders, each by more than any stated margin, and it's otherwise too close to tell if one is within that margin. Signs are counted likewise. A percentage is null where the mean size is within the margin. Agreement between methods doesn't show that they're right.", "quantities": [{"quantity": "the lowest temperature at which the film grows, limited or not, in K", "methods_and_checks": ["Our own mean-field simulations of thermal ALD on one face of the film, every 25 °C from 50 to 650 °C, with rate constants from plane-wave DFT: rev-vdW-DF2's structures and vibrations, and each functional's single points. Doses are 10 Pa of the precursor for 2 s and 100 Pa of each co-reactant for 10 s. optB88-vdW is close kin to rev-vdW-DF2, and RPBE has no dispersion, which can give a molecule a false barrier to landing. The model has only the film's own surface and buries free carbon only where a quantity says so, so it can miss the decomposition that ends a real window. It assumes that by-products never return, so that an uphill cycle can run, that a dose of Si or B limits itself, and that just one layer of a compound film can react in a cycle, and mixes freely. It also assumes that H and a co-reactant's own species don't crowd the precursor's, though in DFT's layers they do. Many windows rest on that, so a note gives rev-vdW-DF2's value with shared crowding where it differs. Each cycle has its own list of steps, whose choice can change a carbon-bearing precursor's growth hundreds of times, and decide whether there is any. A full layer can jam, since a step's products need their whole size in it, which can give a false lack of growth. Growth can be very sensitive to those sizes: making one residue 7% smaller cut one cycle's a hundredfold, and giving fragments that differ only in H their own sizes, in place of one, moved some onsets by over 200 K, in several functionals alike. Growth counts as the film's where it's near its composition, the precursor doesn't go on depositing with its residues, and no one foreign solid stays favoured, with over one atom a nm² of its foreign elements on the face, through all the doses (in unlimited growth, the precursor's) of the last cycle, or of most of the last ones where they swing. One usually is after some dose, so a real film may be impure. Growth doesn't count as self-limited where a longer dose of the precursor, or of a co-reactant with Al or Zn, was found to raise the deposit steeply, to several layers. All four functionals put every checked deposition from a halide, a carbonyl or RuO4 too far uphill, by about half of its enthalpy's mean size, so a lack of growth, or etching, may be false even where they agree. This model missed our pass mark against published processes (70% of each outcome right, and temperatures within 50 K, better than guessing their median and 75% in order). So did an earlier version, whose cases guided its changes. It ran at its own doses, on flat faces, and is fitted to no case, but wasn't built blind to any. Growth counted, self-limited or not, at any temperature that the paper tried, unless one foreign solid stayed favoured. The figures are rev-vdW-DF2's. Its new cases are too few for a pass. Of 6 processes that grew the metal, it grew it in 3, but all of those are just old cases with one more dose. In 6 that grew an oxide or a nitride, it grew no metal, but nothing else either. For 7 precursors, its temperatures of decomposition were a mean 219 K from the published ones (42% of the absolute temperature; +162 K with its sign), or 120 K (23%; +40 K) if their carbon can become graphite, against 85 K for guessing their median. Many of the published ones are only upper bounds, and one is disputed. On the old cases, which are no test of the changes, it grew the metal in 19 of the 24 that did (RPBE in 4, and rev-vdW-DF2 in 2 if every adsorbate crowds every other), and wrongly in 3 of the 11 that didn't. It was off by 78 K (16%; +58 K) in 18 lowest reported temperatures of growth, against 47 K for guessing, and by 267 K (50%; +255 K) in 8 of decomposition, or 126 K (24%; +37 K) with graphite, against 86 K. Temperatures outside 50 to 650 °C count as those ends, and without graphite 9 of the 15 precursors didn't decompose below 650 °C. Most of the processes that grew the metal burn the ligands of Ru, Rh or Ir, and none confirms the model's growth from a chloride, or of a silicide or an aluminide. The model also missed our pass mark on published processes for Co, Cu, Ni, Pt, W and four nitrides, with no silicide or aluminide among them. They were listed beforehand, but the model was then changed after runs on closely related cycles, and a few weren't calculated. In rev-vdW-DF2 it grew the metal in 13 of 15 that did (7 if every adsorbate crowds every other, and 4 in RPBE), though two of those were only a Cu precursor's own decomposition. The count stayed at 13 until more of nitrogen's steps were added, which made it 14, but that came after these results had been seen, so the gain is no test. It grew the metal in just 2 of 12 more that had been set aside as poorer tests. It grew a conducting nitride in 2 of 10 that did, and only from 450 °C. Of 28 that gave an oxide, another nitride or nothing, it wrongly grew the conductor in 11 (4 with that crowding), and nothing in 14. With O₂ or O₃ as the only co-reactant, all 12 processes of Co, Cu, Ni and W really gave oxides, but it gave the metal in 7. It was off by a mean 122 K (23% of the absolute temperature; +89 K with its sign) in 11 lowest reported temperatures of growth, most of all on the nitrides, against 79 K for guessing their median. In 11 temperatures of decomposition, many only bounds and none on Cu or Ni, it was off by 264 K (51%; +264 K), or 135 K (26%; +84 K) with graphite, against 66 K. Those figures count as 650 °C the 2 that didn't grow below that, and the 7 that didn't decompose (1 with graphite)."], "members": [{"member": "Mo₃Si(110)", "note": "None up to 923 K in r²SCAN+rVV10, optB88-vdW and RPBE. With shared crowding, none. MoF4 leaves as fast as its vapour pressure in the model allows at 100 to 125 °C in rev-vdW-DF2; 200 to 250 °C in r²SCAN+rVV10; 150 to 200 °C in optB88-vdW. That rate is an upper bound, and the pressure can be several powers of ten off, so any etching, onset or end of growth there is unsure. Up to 400 °C the film is etched as MoF4 in only some functionals (300 to 400 °C in RPBE), so that may be their error. Near or below the simulated amounts of F*, DFT's layers rebuild the face or react, so their saturation is unsure, and a real face may go on reacting.", "rev-vdW-DF2": 798.0}, {"member": "Mo₅Si₃(110)", "note": "None up to 923 K in rev-vdW-DF2, r²SCAN+rVV10, optB88-vdW and RPBE. Any metal from the precursor by itself grows at this compound face's rates, though it would soon cover the face, so such growth may be false. MoF4 leaves as fast as its vapour pressure in the model allows at 100 to 150 °C in rev-vdW-DF2; 200 to 275 °C in r²SCAN+rVV10; 150 to 225 °C in optB88-vdW. That rate is an upper bound, and the pressure can be several powers of ten off, so any etching, onset or end of growth there is unsure. Growth counts as self-limited at 525 to 625 °C in r²SCAN+rVV10, though it's unlimited at a lower temperature. Only thresholds tell the two apart, so it may still rise in step with the dose. Near or below the simulated amounts of F*, DFT's layers rebuild the face or react, so their saturation is unsure, and a real face may go on reacting."}, {"member": "hexagonal MoSi₂(10-11)", "note": "None up to 923 K in rev-vdW-DF2, r²SCAN+rVV10, optB88-vdW and RPBE. MoF4 leaves as fast as its vapour pressure in the model allows at 100 °C in rev-vdW-DF2; 150 °C in optB88-vdW. That rate is an upper bound, and the pressure can be several powers of ten off, so any etching, onset or end of growth there is unsure. Near or below the simulated amounts of F*, DFT's layers rebuild the face or react, so their saturation is unsure, and a real face may go on reacting."}, {"member": "tetragonal MoSi₂(110)", "note": "None up to 923 K in RPBE. Perhaps lower in rev-vdW-DF2 and optB88-vdW. With shared crowding, 498 K. Any metal from the precursor by itself grows at this compound face's rates, though it would soon cover the face, so such growth may be false. That rate is an upper bound, and the pressure can be several powers of ten off, so any etching, onset or end of growth there is unsure. Up to 400 °C the film is etched as MoCl4 in only some functionals (350 to 400 °C in RPBE), so that may be their error. In rev-vdW-DF2 at 175 to 400 °C a dose converts or removes nearly all of the main solid in the one layer within reach, so with a deeper reach it might go on.", "rev-vdW-DF2": 323.0, "r²SCAN+rVV10": 373.0, "optB88-vdW": 323.0}, {"member": "tetragonal MoSi₂(112)", "note": "None up to 923 K in rev-vdW-DF2, r²SCAN+rVV10, optB88-vdW and RPBE. Any metal from the precursor by itself grows at this compound face's rates, though it would soon cover the face, so such growth may be false. MoF4 leaves as fast as its vapour pressure in the model allows at 100 to 175 °C in rev-vdW-DF2; 200 to 275 °C in r²SCAN+rVV10; 150 to 275 °C in optB88-vdW. That rate is an upper bound, and the pressure can be several powers of ten off, so any etching, onset or end of growth there is unsure. Growth counts as self-limited at 475 to 650 °C in r²SCAN+rVV10; 525 to 600 °C in optB88-vdW, though it's unlimited at a lower temperature. Only thresholds tell the two apart, so it may still rise in step with the dose. Such swings need the model's uniform layer, and may not be real. Near or below the simulated amounts of F*, DFT's layers rebuild the face or react, so their saturation is unsure, and a real face may go on reacting."}]}, {"quantity": "the lowest temperature at which the precursor by itself goes on depositing its metal, or a carbide, nitride, oxide or phosphide of it, in K", "methods_and_checks": ["Our own mean-field simulations of thermal ALD on one face of the film, every 25 °C from 50 to 650 °C, with rate constants from plane-wave DFT: rev-vdW-DF2's structures and vibrations, and each functional's single points. Doses are 10 Pa of the precursor for 2 s and 100 Pa of each co-reactant for 10 s. optB88-vdW is close kin to rev-vdW-DF2, and RPBE has no dispersion, which can give a molecule a false barrier to landing. The model has only the film's own surface and buries free carbon only where a quantity says so, so it can miss the decomposition that ends a real window. It assumes that by-products never return, so that an uphill cycle can run, that a dose of Si or B limits itself, and that just one layer of a compound film can react in a cycle, and mixes freely. It also assumes that H and a co-reactant's own species don't crowd the precursor's, though in DFT's layers they do. Many windows rest on that, so a note gives rev-vdW-DF2's value with shared crowding where it differs. Each cycle has its own list of steps, whose choice can change a carbon-bearing precursor's growth hundreds of times, and decide whether there is any. A full layer can jam, since a step's products need their whole size in it, which can give a false lack of growth. Growth can be very sensitive to those sizes: making one residue 7% smaller cut one cycle's a hundredfold, and giving fragments that differ only in H their own sizes, in place of one, moved some onsets by over 200 K, in several functionals alike. Growth counts as the film's where it's near its composition, the precursor doesn't go on depositing with its residues, and no one foreign solid stays favoured, with over one atom a nm² of its foreign elements on the face, through all the doses (in unlimited growth, the precursor's) of the last cycle, or of most of the last ones where they swing. One usually is after some dose, so a real film may be impure. Growth doesn't count as self-limited where a longer dose of the precursor, or of a co-reactant with Al or Zn, was found to raise the deposit steeply, to several layers. All four functionals put every checked deposition from a halide, a carbonyl or RuO4 too far uphill, by about half of its enthalpy's mean size, so a lack of growth, or etching, may be false even where they agree. This model missed our pass mark against published processes (70% of each outcome right, and temperatures within 50 K, better than guessing their median and 75% in order). So did an earlier version, whose cases guided its changes. It ran at its own doses, on flat faces, and is fitted to no case, but wasn't built blind to any. Growth counted, self-limited or not, at any temperature that the paper tried, unless one foreign solid stayed favoured. The figures are rev-vdW-DF2's. Its new cases are too few for a pass. Of 6 processes that grew the metal, it grew it in 3, but all of those are just old cases with one more dose. In 6 that grew an oxide or a nitride, it grew no metal, but nothing else either. For 7 precursors, its temperatures of decomposition were a mean 219 K from the published ones (42% of the absolute temperature; +162 K with its sign), or 120 K (23%; +40 K) if their carbon can become graphite, against 85 K for guessing their median. Many of the published ones are only upper bounds, and one is disputed. On the old cases, which are no test of the changes, it grew the metal in 19 of the 24 that did (RPBE in 4, and rev-vdW-DF2 in 2 if every adsorbate crowds every other), and wrongly in 3 of the 11 that didn't. It was off by 78 K (16%; +58 K) in 18 lowest reported temperatures of growth, against 47 K for guessing, and by 267 K (50%; +255 K) in 8 of decomposition, or 126 K (24%; +37 K) with graphite, against 86 K. Temperatures outside 50 to 650 °C count as those ends, and without graphite 9 of the 15 precursors didn't decompose below 650 °C. Most of the processes that grew the metal burn the ligands of Ru, Rh or Ir, and none confirms the model's growth from a chloride, or of a silicide or an aluminide. The model also missed our pass mark on published processes for Co, Cu, Ni, Pt, W and four nitrides, with no silicide or aluminide among them. They were listed beforehand, but the model was then changed after runs on closely related cycles, and a few weren't calculated. In rev-vdW-DF2 it grew the metal in 13 of 15 that did (7 if every adsorbate crowds every other, and 4 in RPBE), though two of those were only a Cu precursor's own decomposition. The count stayed at 13 until more of nitrogen's steps were added, which made it 14, but that came after these results had been seen, so the gain is no test. It grew the metal in just 2 of 12 more that had been set aside as poorer tests. It grew a conducting nitride in 2 of 10 that did, and only from 450 °C. Of 28 that gave an oxide, another nitride or nothing, it wrongly grew the conductor in 11 (4 with that crowding), and nothing in 14. With O₂ or O₃ as the only co-reactant, all 12 processes of Co, Cu, Ni and W really gave oxides, but it gave the metal in 7. It was off by a mean 122 K (23% of the absolute temperature; +89 K with its sign) in 11 lowest reported temperatures of growth, most of all on the nitrides, against 79 K for guessing their median. In 11 temperatures of decomposition, many only bounds and none on Cu or Ni, it was off by 264 K (51%; +264 K), or 135 K (26%; +84 K) with graphite, against 66 K. Those figures count as 650 °C the 2 that didn't grow below that, and the 7 that didn't decompose (1 with graphite)."], "members": [{"member": "Mo₃Si(110)", "note": "None up to 923 K in rev-vdW-DF2, r²SCAN+rVV10, optB88-vdW and RPBE. MoF4 leaves as fast as its vapour pressure in the model allows at 100 °C in rev-vdW-DF2; 150 °C in optB88-vdW. That rate is an upper bound, and the pressure can be several powers of ten off, so any etching, onset or end of growth there is unsure. Near or below the simulated amounts of F*, DFT's layers rebuild the face or react, so their saturation is unsure, and a real face may go on reacting."}, {"member": "Mo₅Si₃(110)", "note": "None up to 923 K in rev-vdW-DF2, optB88-vdW and RPBE. Any metal from the precursor by itself grows at this compound face's rates, though it would soon cover the face, so such growth may be false. MoF4 leaves as fast as its vapour pressure in the model allows at 100 to 150 °C in rev-vdW-DF2; 200 to 275 °C in r²SCAN+rVV10; 150 to 225 °C in optB88-vdW. That rate is an upper bound, and the pressure can be several powers of ten off, so any etching, onset or end of growth there is unsure. Near or below the simulated amounts of F*, DFT's layers rebuild the face or react, so their saturation is unsure, and a real face may go on reacting.", "r²SCAN+rVV10": 523.0}, {"member": "hexagonal MoSi₂(10-11)", "note": "None up to 923 K in rev-vdW-DF2, r²SCAN+rVV10, optB88-vdW and RPBE. MoF4 leaves as fast as its vapour pressure in the model allows at 100 °C in rev-vdW-DF2; 150 °C in optB88-vdW. That rate is an upper bound, and the pressure can be several powers of ten off, so any etching, onset or end of growth there is unsure. Near or below the simulated amounts of F*, DFT's layers rebuild the face or react, so their saturation is unsure, and a real face may go on reacting."}, {"member": "tetragonal MoSi₂(110)", "note": "None up to 923 K in r²SCAN+rVV10 and RPBE. Any metal from the precursor by itself grows at this compound face's rates, though it would soon cover the face, so such growth may be false. That rate is an upper bound, and the pressure can be several powers of ten off, so any etching, onset or end of growth there is unsure.", "rev-vdW-DF2": 698.0, "optB88-vdW": 698.0}, {"member": "tetragonal MoSi₂(112)", "note": "None up to 923 K in RPBE. Perhaps lower in rev-vdW-DF2 and optB88-vdW. Any metal from the precursor by itself grows at this compound face's rates, though it would soon cover the face, so such growth may be false. MoF4 leaves as fast as its vapour pressure in the model allows at 100 to 175 °C in rev-vdW-DF2; 200 to 275 °C in r²SCAN+rVV10; 150 to 275 °C in optB88-vdW. That rate is an upper bound, and the pressure can be several powers of ten off, so any etching, onset or end of growth there is unsure. Near or below the simulated amounts of F*, DFT's layers rebuild the face or react, so their saturation is unsure, and a real face may go on reacting.", "rev-vdW-DF2": 323.0, "r²SCAN+rVV10": 398.0, "optB88-vdW": 323.0}]}, {"quantity": "the width of the film's window of self-limited growth up to 400 °C, in K (25 for each temperature in it)", "methods_and_checks": ["Our own mean-field simulations of thermal ALD on one face of the film, every 25 °C from 50 to 650 °C, with rate constants from plane-wave DFT: rev-vdW-DF2's structures and vibrations, and each functional's single points. Doses are 10 Pa of the precursor for 2 s and 100 Pa of each co-reactant for 10 s. optB88-vdW is close kin to rev-vdW-DF2, and RPBE has no dispersion, which can give a molecule a false barrier to landing. The model has only the film's own surface and buries free carbon only where a quantity says so, so it can miss the decomposition that ends a real window. It assumes that by-products never return, so that an uphill cycle can run, that a dose of Si or B limits itself, and that just one layer of a compound film can react in a cycle, and mixes freely. It also assumes that H and a co-reactant's own species don't crowd the precursor's, though in DFT's layers they do. Many windows rest on that, so a note gives rev-vdW-DF2's value with shared crowding where it differs. Each cycle has its own list of steps, whose choice can change a carbon-bearing precursor's growth hundreds of times, and decide whether there is any. A full layer can jam, since a step's products need their whole size in it, which can give a false lack of growth. Growth can be very sensitive to those sizes: making one residue 7% smaller cut one cycle's a hundredfold, and giving fragments that differ only in H their own sizes, in place of one, moved some onsets by over 200 K, in several functionals alike. Growth counts as the film's where it's near its composition, the precursor doesn't go on depositing with its residues, and no one foreign solid stays favoured, with over one atom a nm² of its foreign elements on the face, through all the doses (in unlimited growth, the precursor's) of the last cycle, or of most of the last ones where they swing. One usually is after some dose, so a real film may be impure. Growth doesn't count as self-limited where a longer dose of the precursor, or of a co-reactant with Al or Zn, was found to raise the deposit steeply, to several layers. All four functionals put every checked deposition from a halide, a carbonyl or RuO4 too far uphill, by about half of its enthalpy's mean size, so a lack of growth, or etching, may be false even where they agree. This model missed our pass mark against published processes (70% of each outcome right, and temperatures within 50 K, better than guessing their median and 75% in order). So did an earlier version, whose cases guided its changes. It ran at its own doses, on flat faces, and is fitted to no case, but wasn't built blind to any. Growth counted, self-limited or not, at any temperature that the paper tried, unless one foreign solid stayed favoured. The figures are rev-vdW-DF2's. Its new cases are too few for a pass. Of 6 processes that grew the metal, it grew it in 3, but all of those are just old cases with one more dose. In 6 that grew an oxide or a nitride, it grew no metal, but nothing else either. For 7 precursors, its temperatures of decomposition were a mean 219 K from the published ones (42% of the absolute temperature; +162 K with its sign), or 120 K (23%; +40 K) if their carbon can become graphite, against 85 K for guessing their median. Many of the published ones are only upper bounds, and one is disputed. On the old cases, which are no test of the changes, it grew the metal in 19 of the 24 that did (RPBE in 4, and rev-vdW-DF2 in 2 if every adsorbate crowds every other), and wrongly in 3 of the 11 that didn't. It was off by 78 K (16%; +58 K) in 18 lowest reported temperatures of growth, against 47 K for guessing, and by 267 K (50%; +255 K) in 8 of decomposition, or 126 K (24%; +37 K) with graphite, against 86 K. Temperatures outside 50 to 650 °C count as those ends, and without graphite 9 of the 15 precursors didn't decompose below 650 °C. Most of the processes that grew the metal burn the ligands of Ru, Rh or Ir, and none confirms the model's growth from a chloride, or of a silicide or an aluminide. The model also missed our pass mark on published processes for Co, Cu, Ni, Pt, W and four nitrides, with no silicide or aluminide among them. They were listed beforehand, but the model was then changed after runs on closely related cycles, and a few weren't calculated. In rev-vdW-DF2 it grew the metal in 13 of 15 that did (7 if every adsorbate crowds every other, and 4 in RPBE), though two of those were only a Cu precursor's own decomposition. The count stayed at 13 until more of nitrogen's steps were added, which made it 14, but that came after these results had been seen, so the gain is no test. It grew the metal in just 2 of 12 more that had been set aside as poorer tests. It grew a conducting nitride in 2 of 10 that did, and only from 450 °C. Of 28 that gave an oxide, another nitride or nothing, it wrongly grew the conductor in 11 (4 with that crowding), and nothing in 14. With O₂ or O₃ as the only co-reactant, all 12 processes of Co, Cu, Ni and W really gave oxides, but it gave the metal in 7. It was off by a mean 122 K (23% of the absolute temperature; +89 K with its sign) in 11 lowest reported temperatures of growth, most of all on the nitrides, against 79 K for guessing their median. In 11 temperatures of decomposition, many only bounds and none on Cu or Ni, it was off by 264 K (51%; +264 K), or 135 K (26%; +84 K) with graphite, against 66 K. Those figures count as 650 °C the 2 that didn't grow below that, and the 7 that didn't decompose (1 with graphite)."], "members": [{"member": "Mo₃Si(110)", "note": "MoF4 leaves as fast as its vapour pressure in the model allows at 100 to 125 °C in rev-vdW-DF2; 200 to 250 °C in r²SCAN+rVV10; 150 to 200 °C in optB88-vdW. That rate is an upper bound, and the pressure can be several powers of ten off, so any etching, onset or end of growth there is unsure. Up to 400 °C the film is etched as MoF4 in only some functionals (300 to 400 °C in RPBE), so that may be their error. Near or below the simulated amounts of F*, DFT's layers rebuild the face or react, so their saturation is unsure, and a real face may go on reacting.", "rev-vdW-DF2": 0.0, "r²SCAN+rVV10": 0.0, "optB88-vdW": 0.0, "RPBE": 0.0}, {"member": "Mo₅Si₃(110)", "note": "Any metal from the precursor by itself grows at this compound face's rates, though it would soon cover the face, so such growth may be false. MoF4 leaves as fast as its vapour pressure in the model allows at 100 to 150 °C in rev-vdW-DF2; 200 to 275 °C in r²SCAN+rVV10; 150 to 225 °C in optB88-vdW. That rate is an upper bound, and the pressure can be several powers of ten off, so any etching, onset or end of growth there is unsure. Growth counts as self-limited at 525 to 625 °C in r²SCAN+rVV10, though it's unlimited at a lower temperature. Only thresholds tell the two apart, so it may still rise in step with the dose. Near or below the simulated amounts of F*, DFT's layers rebuild the face or react, so their saturation is unsure, and a real face may go on reacting.", "rev-vdW-DF2": 0.0, "r²SCAN+rVV10": 0.0, "optB88-vdW": 0.0, "RPBE": 0.0}, {"member": "hexagonal MoSi₂(10-11)", "note": "MoF4 leaves as fast as its vapour pressure in the model allows at 100 °C in rev-vdW-DF2; 150 °C in optB88-vdW. That rate is an upper bound, and the pressure can be several powers of ten off, so any etching, onset or end of growth there is unsure. Near or below the simulated amounts of F*, DFT's layers rebuild the face or react, so their saturation is unsure, and a real face may go on reacting.", "rev-vdW-DF2": 0.0, "r²SCAN+rVV10": 0.0, "optB88-vdW": 0.0, "RPBE": 0.0}, {"member": "tetragonal MoSi₂(110)", "note": "With shared crowding, 200 K. Any metal from the precursor by itself grows at this compound face's rates, though it would soon cover the face, so such growth may be false. That rate is an upper bound, and the pressure can be several powers of ten off, so any etching, onset or end of growth there is unsure. Up to 400 °C the film is etched as MoCl4 in only some functionals (350 to 400 °C in RPBE), so that may be their error. In rev-vdW-DF2 at 175 to 400 °C a dose converts or removes nearly all of the main solid in the one layer within reach, so with a deeper reach it might go on.", "RPBE": 0.0}, {"member": "tetragonal MoSi₂(112)", "note": "Any metal from the precursor by itself grows at this compound face's rates, though it would soon cover the face, so such growth may be false. MoF4 leaves as fast as its vapour pressure in the model allows at 100 to 175 °C in rev-vdW-DF2; 200 to 275 °C in r²SCAN+rVV10; 150 to 275 °C in optB88-vdW. That rate is an upper bound, and the pressure can be several powers of ten off, so any etching, onset or end of growth there is unsure. Growth counts as self-limited at 475 to 650 °C in r²SCAN+rVV10; 525 to 600 °C in optB88-vdW, though it's unlimited at a lower temperature. Only thresholds tell the two apart, so it may still rise in step with the dose. Such swings need the model's uniform layer, and may not be real. Near or below the simulated amounts of F*, DFT's layers rebuild the face or react, so their saturation is unsure, and a real face may go on reacting.", "rev-vdW-DF2": 0.0, "r²SCAN+rVV10": 0.0, "optB88-vdW": 0.0, "RPBE": 0.0}]}]}